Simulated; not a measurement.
{"property": "nucleation of a metal on a surface: a small cluster, flat against heaped", "metal": "Ir", "atoms": 5, "substrate": "bare MgO(100)", "series": ["Ir clusters on bare MgO(100), by the number of atoms", "Clusters of 5 atoms on bare MgO(100), by the metal", "Clusters of 5 Ir atoms, by the substrate"], "slab": "The slab was cut from the bulk crystal, with 3 planes, of which the lowest is held. Its back is bare and relaxed. Its cell has 96 atoms.", "method": "Plane-wave PAW DFT, with a dipole correction, a 2×2 k-mesh shifted off Γ and 0.03 eV of Gaussian smearing, from which the energies are extrapolated to none. r²SCAN+rVV10 (cutoff 570 eV) chose the structures. PBEsol (510 eV) and rev-vdW-DF2 (510 eV) relaxed those again wherever they give a value, with no wider search. All are on r²SCAN+rVV10's lattice. In the DFT code each final energy had a search for lower electronic states with collinear spins, which doesn't try every magnetic order. There is no spin–orbit, zero-point or thermal term, and no vibrations were calculated. The free atom is in each method's lowest state, which needn't be the real atom's.", "search": "The learned potentials PET-MAD-S v1.6.0 and PET-OMat-S v1.0.0 (with D3) and a third one relaxed 510 random, grown and altered starts, and any that split or came within 4.3 Å of its periodic image was dropped. r²SCAN+rVV10 at 450 eV on a 1×1 k-mesh shifted off Γ began to relax 22 of their low structures, and went on with 6, of which 3 had the full settings. A potential also chose some of the relaxations' steps, but every structure here ends on DFT's own forces (at most 0.06 eV/Å, or 0.08 in the other relaxed methods).", "definitions": "A cluster is heaped if an atom sits on top of others, or stands over 1.2 Å above one and clearly further from the slab, so an upright one counts. Any other is called flat, and can be tilted, puckered or even three-dimensional. Either may be a saddle. One under which a bond of the slab has parted counts apart, as reacted. Reactions, alloying and defects weren't searched for. But for their difference, the energies are of the lower of flat and heaped, and a positive binding is a gain.", "known_errors": "This method missed our own marks against measurements. In r²SCAN+rVV10, dimers' binding on metals had a median error of 47% (0.09 eV; always guessing the measured median gives 34%), too strong in 6 of 14, with the right sign in 10 of 11 changes over 0.1 eV. Lone atoms' binding, nearly all on metals, had a median error of 26% (0.53 eV; always guessing the measured median gives 15%), too strong in 21 of 26, with the right sign in 48 of 62 changes over 0.1 eV. Whether the flat cluster of six is the lower gave the observed wetting in 50 of 59 pairs, and wrongly said 'wets' in 9 and 'does not wet' in 0, while guessing that metals alone are wetted gets 50. No nitride, silica or passivated face was among these. A search of twice the effort from another seed, on 25 random pairs of this sort, ended over 0.1 eV lower for 8 of 129 structures and as much higher for 1 (by at most 1.2 eV, or 11% of that one's binding against free atoms). It found 6 forms that the first hadn't, and missed 3. With a denser mesh (and a metal one layer thicker) or a wider sheet, the binding per atom of 12 clusters of four against free atoms moved by at most 0.09 eV (2%). Heaped less flat moved by at most 0.11 eV (10% of its mean size), but for one case whose new search missed the lowest heap, by 2.0 eV.", "doubts": ["Some of these results are doubtful; see the notes after them."], "note": "Its flat form's atoms differ in height by 1.1 Å, so that form isn't a level layer.", "energies_eV": {"heaped less flat, for the whole cluster (positive if flat is lower)": {"r²SCAN+rVV10": -1.66, "PBEsol": -1.88, "rev-vdW-DF2": -1.42}, "binding per atom, against lone adatoms": {"r²SCAN+rVV10": 2.5, "PBEsol": 2.88, "rev-vdW-DF2": 2.59}, "binding of the last atom, against a lone adatom": {"r²SCAN+rVV10": 3.47, "PBEsol": 3.78, "rev-vdW-DF2": 3.26}, "energy per atom over the bulk metal": {"r²SCAN+rVV10": 3.0, "PBEsol": 3.08, "rev-vdW-DF2": 2.93}, "binding per atom, against free atoms": {"r²SCAN+rVV10": 4.58, "PBEsol": 5.29, "rev-vdW-DF2": 4.78}, "binding against two clusters, of 3 and 2 atoms": {"r²SCAN+rVV10": 4.11, "PBEsol": 4.99, "rev-vdW-DF2": 4.41}}, "agreement_on_the_sign": {"heaped less flat, for the whole cluster (positive if flat is lower)": "all 3 methods agree", "binding per atom, against lone adatoms": "all 3 methods agree"}, "structures_in_r²SCAN+rVV10": {"surface_cell_ang": [[11.87, 0.0], [0.0, 11.87]], "flat": {"shape": "three-dimensional", "raised_atoms": 0, "distances_between_neighbours_ang": [2.29, 2.29, 2.36, 2.36, 2.36, 2.52], "each_atom's_nearest_in_the_slab_ang": ["Mg 2.92", "Mg 2.92", "Mg 3.21", "Mg 3.22", "O 1.94"], "heights_over_the_clean_slab's_highest_atom_but_H_ang": [2.93, 2.93, 3.14, 3.15, 2.01], "largest_move_of_a_slab_atom_but_H_ang": 0.28, "bader_charge_e": -0.48, "atoms'_Hirshfeld_moments_muB": [1.4, 1.4, 0.5, 0.5, -0.7], "moment_of_the_cell_muB": 3.0, "highest_filled_and_lowest_empty_level_on_the_mesh_from_the_vacuum_eV": [-5.23, -4.41], "binding_within_the_cluster_lifted_off_and_frozen_eV": 17.93, "binding_of_that_frozen_cluster_to_the_slab_eV": 3.31, "distance_to_its_periodic_image_ang": 8.1, "atoms_from_its_middle_ang": ["Ir -1.18 1.70 0.10", "Ir 1.18 1.70 0.10", "Ir -1.26 -0.59 0.31", "Ir 1.26 -0.58 0.31", "Ir 0.00 -2.23 -0.82"], "nearest_slab_atoms_ang": ["O 0.01 -3.00 -2.61", "Mg -1.58 -1.22 -2.82", "Mg 1.59 -1.22 -2.82", "Mg -1.47 1.64 -2.80", "Mg 1.48 1.64 -2.80", "O 0.01 0.14 -2.94", "Mg -1.54 -4.38 -2.86", "Mg 1.56 -4.38 -2.86"]}, "heaped": {"shape": "three-dimensional", "raised_atoms": 1, "distances_between_neighbours_ang": [2.42, 2.42, 2.42, 2.42, 2.53, 2.53, 2.53, 2.53], "each_atom's_nearest_in_the_slab_ang": ["O 2.21", "O 2.21", "O 2.21", "O 2.21", "Mg 4.05"], "heights_over_the_clean_slab's_highest_atom_but_H_ang": [2.13, 2.13, 2.13, 2.13, 3.99], "largest_move_of_a_slab_atom_but_H_ang": 0.1, "bader_charge_e": -0.75, "atoms'_Hirshfeld_moments_muB": [1.2, 1.2, 1.2, 1.2, -0.4], "moment_of_the_cell_muB": 5.0, "highest_filled_and_lowest_empty_level_on_the_mesh_from_the_vacuum_eV": [-4.38, -3.83], "binding_within_the_cluster_lifted_off_and_frozen_eV": 17.8, "binding_of_that_frozen_cluster_to_the_slab_eV": 5.1, "distance_to_its_periodic_image_ang": 9.4, "atoms_from_its_middle_ang": ["Ir 1.21 -1.21 -0.37", "Ir 1.21 1.21 -0.37", "Ir -1.21 1.21 -0.37", "Ir -1.21 -1.21 -0.37", "Ir 0.00 0.00 1.49"], "nearest_slab_atoms_ang": ["O 1.54 -1.54 -2.53", "O -1.54 1.54 -2.53", "O 1.54 1.54 -2.53", "O -1.54 -1.54 -2.53", "Mg 0.00 0.00 -2.56", "Mg -3.04 0.00 -2.48", "Mg 0.00 3.04 -2.48", "Mg 3.04 0.00 -2.48", "Mg 0.00 -3.04 -2.48", "Mg -3.01 3.01 -2.52", "Mg 3.01 -3.01 -2.52", "Mg 3.01 3.01 -2.52", "Mg -3.01 -3.01 -2.52"]}}, "lone_adatom": {"binding_against_the_free_atom_eV": {"r²SCAN+rVV10": 2.08, "PBEsol": 2.41, "rev-vdW-DF2": 2.18}, "in_r²SCAN+rVV10": {"each_atom's_nearest_in_the_slab_ang": ["O 1.98"], "heights_over_the_clean_slab's_highest_atom_but_H_ang": [1.96], "largest_move_of_a_slab_atom_but_H_ang": 0.08, "bader_charge_e": -0.35, "atoms'_Hirshfeld_moments_muB": [1.0], "moment_of_the_cell_muB": 1.0, "highest_filled_and_lowest_empty_level_on_the_mesh_from_the_vacuum_eV": [-4.47, -3.38]}}, "free_atom's_unpaired_electrons": {"r²SCAN+rVV10": 3.0, "PBEsol": 3.0, "rev-vdW-DF2": 3.0, "HSE06+D3(BJ)": 3.0}, "bulk_metal_cohesive_energy_eV": {"r²SCAN+rVV10": 7.58, "PBEsol": 8.38, "rev-vdW-DF2": 7.71}, "clean_slab_in_r²SCAN+rVV10": {"band_edges_from_the_vacuum_on_a_2x2_mesh_through_Gamma_eV": [-5.46, -1.36]}, "other_runs": "Those of the lone adatom, the clean slab and the other references are in this pair's record of two atoms, and each smaller cluster's in its own.", "notes_on_the_results": {"doubts": ["With 5 Ir a learned potential gave a lower structure that came too near its periodic image, such as an endless chain, so a larger cell may hold a lower and longer shape.", "The program questioned the state or energy of the flat cluster in r²SCAN+rVV10 (unconfirmed_state) and the heaped cluster in PBEsol (saddle_point)."]}, "run_times": ["relaxations with a learned potential, and not DFT, 5 runs (101 atoms): 1 to 23 s each on one shared H100.", "search for a cluster's structures on the learned potential PET-MAD-S v1.6.0 (101 atoms): 528 s on 8 vCPUs (AMD EPYC).", "search for a cluster's structures on the learned potential PET-OMat-S v1.0.0 (101 atoms): 567 s on 8 vCPUs (AMD EPYC).", "r²SCAN+rVV10 points of a first look at a cluster, in the DFT code, 9 runs (101 atoms): 179 to 591 s each on 8 vCPUs (AMD EPYC, Intel Xeon).", "r²SCAN+rVV10 points of a first look at a cluster (first steps chosen on PET-MAD-S v1.6.0, corrected to them), in the DFT code, 6 runs (101 atoms): 294 to 638 s each on 8 vCPUs (AMD EPYC, Intel Xeon).", "r²SCAN+rVV10 points of a first look at a cluster (first steps chosen on PET-OMat-S v1.0.0, corrected to them), in the DFT code, 7 runs (101 atoms): 233 to 608 s each on 8 vCPUs (AMD EPYC, Intel Xeon).", "r²SCAN+rVV10 points that relax a cluster, in the DFT code, 3 runs (101 atoms): 236 to 426 s each on 8 vCPUs (AMD EPYC, Intel Xeon).", "r²SCAN+rVV10 points that relax a cluster (first steps chosen on PET-OMat-S v1.0.0, corrected to them), in the DFT code, 2 runs (101 atoms): 147 to 463 s each on 8 vCPUs (AMD EPYC).", "r²SCAN+rVV10 points that relax a cluster (first steps chosen on PET-MAD-S v1.6.0, corrected to them), in the DFT code (101 atoms): 62 s on 8 vCPUs (AMD EPYC).", "r²SCAN+rVV10 points that relax a cluster, with the search for lower states, in the DFT code, 2 runs (101 atoms): 970 to 995 s each on 16 vCPUs (AMD EPYC).", "r²SCAN+rVV10 points that relax a cluster, with the search for lower states (first steps chosen on PET-MAD-S v1.6.0, corrected to them), in the DFT code (101 atoms): 718 s on 16 vCPUs (AMD EPYC).", "PBEsol points that relax a cluster, with the search for lower states, in the DFT code (101 atoms): 543 s on 16 vCPUs (Intel Xeon).", "rev-vdW-DF2 points that relax a cluster, with the search for lower states, in the DFT code (101 atoms): 435 s on 16 vCPUs (AMD EPYC).", "r²SCAN+rVV10 single points of a cluster lifted off its slab, with the search for lower states, in the DFT code, 2 runs (5 atoms): 182 to 590 s each on 8 vCPUs (AMD EPYC).", "PBEsol points that relax a cluster, with the search for lower states (first steps chosen on PET-MAD-S v1.6.0, corrected to them), in the DFT code (101 atoms): 438 s on 16 vCPUs (Intel Xeon).", "rev-vdW-DF2 points that relax a cluster, with the search for lower states (first steps chosen on PET-MAD-S v1.6.0, corrected to them), in the DFT code (101 atoms): 498 s on 16 vCPUs (AMD EPYC)."]}